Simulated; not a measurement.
{"material": "Amm2 La₄O₄Se₃(100) on P6₃/mmc SrAgP(10-10)", "family": "junctions of semiconductors and insulators", "design": {"substrate": "SrAgP", "film": "La4O4Se3", "fit": 1}, "method": "One abrupt interface between two stoichiometric slabs in vacuum, at 0 K, with the film strained to the substrate. Indices are on the axes of each space group's standard setting. Each crystal was relaxed beforehand in r²SCAN+rVV10 in VASP. The learned potential PET-MAD ranked its faces and endings, and with D3 chose the arrangement, and but for magnetic metals and some other magnets set the film's thinning and inner displacements and each slab's far face, which DFT holds as they are. r²SCAN+rVV10 in our DFT code (PAW, 480 eV, dipole correction) relaxed up to 6 Å on each side of the interface, and the same atoms of each slab alone, for up to three pairs of endings. The values are those of the pair with the highest work of separation less the cost of its two cuts, which is the potential's less what the bare slabs gain in DFT. Band edges are those of the unstrained bulk crystals in HSE06, plus any spin–orbit shift from r²SCAN in VASP, lined up by the atoms' potentials in each slab's middle, and followed to the interface along any field there.", "check_against_measurements": {"summary": "The valence offsets were compared with published measurements on 103 pairs, whatever face was measured, and the conduction offsets on 40, many of them derived from measured gaps. They were 0.91 and 0.93 eV off (root mean square). Half of the valence offsets were within 0.38 eV, but 19 missed by over 1 eV, and the worst by 3.9 eV. Sorted afterwards, those with a face that is said to be made neutral by a partly filled plane, or with a warning of a field, did no better than predicting no change, and those with a gap of over 6 eV were about 1.2 eV off. The work and the dipole are unchecked. About a fifth of the library was added after this comparison: most of its magnets, ordered alloys and semimetals, every crystal of over 24 atoms, and those with Pr, Nd or a noble gas.", "properties": {"valence offset": {"bar": "missed, with a mean error in a change of 0.92 eV, against a bar of 0.35 and 1.76 for predicting no change", "least_change_taken_as_resolved": "0.95 eV"}, "conduction offset": {"bar": "missed, with a mean error in a change of 0.70 eV, against a bar of 0.35 and 1.42 for predicting no change", "least_change_taken_as_resolved": "0.95 eV"}}}, "known_limit": "Our DFT code often warns that a k-mesh, which is shifted off Γ, lacks the crystal's symmetry. For 107 bulk crystals with that warning, the HSE06 gaps were within 0.1 eV of VASP's. Its effect on the slabs is untested.", "warnings": ["Nothing tests how far the two crystals would react in time, or whether this interface could be grown. Other faces, endings or oxygen contents can give very different values."], "caution": "Some of these results are doubtful; see the notes after them.", "substrate": {"formula": "SrAgP", "space_group": "P6_3/mmc", "lattice_lengths_A": [4.394, 4.394, 8.251], "face": "(10-10)", "cells_in_the_ending": 1, "outer_planes_before_relaxing": "Ag, P at 1.3 Å, Sr₂ at 2.5 Å", "on_the_relaxed_bare_face": "each element's outermost atom lies at a depth of 0.0 Å for Ag, 1.0 Å for P and 2.3 Å for Sr", "hse06_gap_eV": 0.94, "r2scan_rvv10_gap_without_spin_orbit_coupling_eV": 0.6, "spin_orbit_coupling_included": true, "bare_ionisation_energy_eV": 3.62, "bare_electron_affinity_eV": 2.68}, "film": {"formula": "La4O4Se3", "space_group": "Amm2", "lattice_lengths_A": [8.534, 4.092, 13.157], "face": "(100)", "cells_in_the_ending": 2, "outer_planes_before_relaxing": "LaOSe, La₂O₂ at 2.0 Å", "on_the_relaxed_bare_face": "each element's outermost atom lies at a depth of 0.0 Å for Se, 0.3 Å for O and 0.3 Å for La", "note": "The lattice lengths are the unstrained crystal's, and the bare levels the strained film's.", "hse06_gap_eV": 2.23, "r2scan_rvv10_gap_without_spin_orbit_coupling_eV": 1.81, "spin_orbit_coupling_included": true, "bare_ionisation_energy_eV": 4.97, "bare_electron_affinity_eV": 2.74}, "fit": "4 cells of La₄O₄Se₃(100) on 3 of SrAgP(10-10), with [010] along [0001], in 108.8 Å² and 240 atoms; the film is strained by +0.8% and +0.2% in the plane and −0.3% along its normal", "values": {"valence_offset_eV": -1.33, "conduction_offset_eV": -0.05, "work_of_separation_J_per_m2": 0.62, "shortest_distance_across_A": 2.2, "interface_dipole_eV": 0.01, "alignment": "between types I and II, as the two conduction edges are nearly level"}, "standard_errors": {}, "definitions": {"valence_offset_eV": "The film's valence edge less the substrate's.", "conduction_offset_eV": "The film's conduction edge less the substrate's.", "work_of_separation_J_per_m2": "The energy to part the interface into two relaxed slabs, with the film still strained.", "shortest_distance_across_A": "The shortest distance between an atom of the substrate and one of the film.", "interface_dipole_eV": "How far joining raises the film's levels against the substrate's, from where a common vacuum level puts them."}, "search": ["the learned potential PET-MAD, with D3's dispersion, relaxed 32 placings, and has a work of separation of 0.72 J/m² for this one", "SrAgP ends, before relaxing and in one cell of its face, in Ag, P at 1.3 Å, Sr₂ at 2.5 Å", "La₄O₄Se₃(100) is made neutral by a partly filled outer plane, and ends, before relaxing and in 2 cells of its face, in LaOSe, La₂O₂ at 2.0 Å"], "other_endings": [], "bonding": "shortest distance across 2.20 Å (O–Ag, the film's atom first); contacts within 1.17 times their covalent radii and 0.7 Å of both atoms' shortest: O–Ag 0.9 per nm² at 2.20 Å, Se–Ag 3.7 per nm² at 2.53–2.80 Å, O–Sr 0.9 per nm² at 2.83 Å, La–P 0.9 per nm² at 2.86 Å, La–Ag 0.9 per nm² at 3.22 Å, Se–Sr 1.8 per nm² at 3.27–3.29 Å", "structure": {"cell_A": [[0.0, 8.251, 0.0], [-13.182, 0.0, 0.0], [0.0, 0.0, 64.0]], "symbols": "Ag P Sr Sr Ag P Ag P Sr Sr Ag P Ag P Sr Sr Ag P Ag P Sr Sr Ag P Ag P Sr Sr Ag P Ag P Sr Sr P Ag Ag P Sr Sr Ag P Ag P Sr Sr Ag P Ag P Sr Sr Ag P Ag P Sr Sr Ag P Ag P Sr Sr Ag P Ag P Sr Sr P Ag Ag P Sr Sr Ag P Ag P Sr Sr Ag P Ag P Sr Sr Ag P Ag P Sr Sr Ag P Ag P Sr Sr Ag P Ag P Sr Sr P Ag La Se O La La O O Se Se La O La O Se Se O O La La La O Se La O Se La La O O Se Se La O La O Se Se O O La La La O Se La O Se La La O O Se Se La O La O Se Se O O La La O La Se La Se O La La O O Se Se La O La O Se Se O O La La La O Se La O Se La La O O Se Se La O La O Se Se O O La La La O Se La O Se La La O O Se Se La O La O Se Se O O La La O La Se", "substrate_atoms": 108, "positions_from_the_learned_potential_A": [[-6.59, 6.19, 6.98], [-8.79, 6.18, 7.96], [-6.59, 0.01, 9.29], [-6.59, 4.12, 9.29], [-4.4, 6.19, 10.49], [-4.39, 2.06, 10.39], [-6.59, 2.06, 11.75], [-6.59, 6.19, 11.75], [-4.39, 0.0, 13.02], [-4.39, 4.13, 13.02], [-6.59, 6.19, 14.29], [-6.59, 2.06, 14.29], [-8.79, 2.06, 15.56], [-8.79, 6.19, 15.56], [-6.59, 0.0, 16.82], [-6.59, 4.13, 16.82], [-4.39, 6.19, 18.09], [-4.39, 2.06, 18.09], [-6.59, 2.06, 19.36], [-6.59, 6.19, 19.36], [-4.39, 0.0, 20.63], [-4.39, 4.13, 20.63], [-6.59, 6.19, 21.9], [-6.59, 2.06, 21.9], [-8.79, 2.06, 23.17], [-8.79, 6.19, 23.17], [-6.59, 0.0, 24.44], [-6.59, 4.13, 24.44], [-4.39, 6.32, 25.82], [-4.4, 2.1, 25.61], [-6.6, 1.97, 26.79], [-6.57, 6.22, 27.12], [-8.77, 8.21, 28.36], [-8.77, 4.17, 28.36], [-6.58, 2.14, 29.18], [-8.95, 2.05, 30.59], [-2.2, 6.19, 6.98], [-4.39, 6.18, 7.96], [-2.19, 0.01, 9.29], [-2.2, 4.12, 9.29], [-0.0, 6.19, 10.49], [-0.0, 2.06, 10.39], [-2.19, 2.06, 11.75], [-2.2, 6.19, 11.75], [-0.0, 0.0, 13.02], [-0.0, 4.13, 13.02], [-2.2, 6.19, 14.29], [-2.2, 2.06, 14.29], [-4.39, 2.06, 15.56], [-4.39, 6.19, 15.56], [-2.2, 0.0, 16.82], [-2.2, 4.13, 16.82], [-0.0, 6.19, 18.09], [-0.0, 2.06, 18.09], [-2.2, 2.06, 19.36], [-2.2, 6.19, 19.36], [-0.0, 0.0, 20.63], [-0.0, 4.13, 20.63], [-2.2, 6.19, 21.9], [-2.2, 2.06, 21.9], [-4.39, 2.06, 23.17], [-4.39, 6.19, 23.17], [-2.2, 0.0, 24.44], [-2.2, 4.13, 24.44], [-0.01, 6.17, 25.73], [-0.01, 2.05, 25.66], [-2.26, 1.99, 26.88], [-2.18, 6.18, 27.06], [-4.37, 0.08, 28.92], [-4.44, 4.05, 28.06], [-1.98, 1.91, 29.31], [-3.28, 3.1, 30.79], [-10.98, 6.19, 6.98], [-13.18, 6.18, 7.96], [-10.98, 0.01, 9.29], [-10.98, 4.12, 9.29], [-8.79, 6.19, 10.49], [-8.79, 2.06, 10.39], [-10.98, 2.06, 11.75], [-10.99, 6.19, 11.75], [-8.79, 0.0, 13.02], [-8.79, 4.13, 13.02], [-10.98, 6.19, 14.29], [-10.98, 2.06, 14.29], [-13.18, 2.06, 15.56], [-13.18, 6.19, 15.56], [-10.98, 0.0, 16.82], [-10.98, 4.13, 16.82], [-8.79, 6.19, 18.09], [-8.79, 2.06, 18.09], [-10.98, 2.06, 19.36], [-10.98, 6.19, 19.36], [-8.79, 0.0, 20.63], [-8.79, 4.13, 20.63], [-10.98, 6.19, 21.9], [-10.98, 2.06, 21.9], [-13.18, 2.06, 23.17], [-13.18, 6.19, 23.17], [-10.98, 0.0, 24.44], [-10.98, 4.13, 24.44], [-8.76, 6.19, 25.77], [-8.8, 2.06, 25.64], [-10.95, 2.06, 26.89], [-10.99, 6.17, 27.01], [-13.12, 0.0, 28.21], [-0.0, 4.06, 28.21], [-11.07, 2.05, 29.34], [-13.0, 2.04, 30.85], [-12.72, 8.25, 56.72], [-1.86, 6.19, 57.02], [-11.56, 6.18, 56.76], [-3.63, 8.24, 55.11], [-10.26, 6.18, 54.85], [-4.69, 2.05, 54.91], [-11.41, 8.24, 54.8], [-1.34, 2.06, 54.22], [-7.88, 8.25, 54.12], [-5.77, 6.18, 52.9], [-4.51, 8.24, 52.84], [-12.56, 8.24, 52.72], [-11.23, 2.05, 52.74], [-1.39, 2.06, 51.59], [-7.98, 8.25, 51.59], [-4.91, 2.05, 50.65], [-11.5, 8.23, 50.65], [-3.66, 8.23, 50.59], [-10.25, 6.17, 50.59], [-12.7, 0.01, 48.58], [-4.96, 8.24, 48.58], [-2.0, 6.14, 48.58], [-6.11, 6.2, 48.58], [-11.55, 6.17, 48.58], [-8.59, 8.2, 48.58], [-3.66, 8.23, 46.56], [-10.25, 6.17, 46.56], [-4.91, 2.05, 46.5], [-11.5, 8.24, 46.5], [-1.39, 2.06, 45.57], [-7.98, 8.25, 45.57], [-5.87, 6.19, 44.32], [-4.59, 8.24, 44.32], [-12.47, 0.01, 44.32], [-11.18, 2.05, 44.32], [-1.39, 2.06, 43.08], [-7.98, 8.25, 43.08], [-4.91, 2.05, 42.14], [-11.5, 8.23, 42.14], [-3.66, 8.23, 42.08], [-10.25, 6.17, 42.08], [-12.7, 0.01, 40.07], [-4.96, 8.24, 40.07], [-2.0, 6.14, 40.07], [-6.11, 6.2, 40.07], [-11.55, 6.17, 40.07], [-8.59, 8.2, 40.07], [-3.66, 8.23, 38.05], [-10.25, 6.17, 38.05], [-4.91, 2.05, 37.99], [-11.5, 8.24, 37.99], [-1.81, 2.07, 36.45], [-7.99, 0.0, 37.0], [-5.9, 6.18, 35.89], [-4.61, 8.2, 35.88], [-12.5, 0.03, 35.78], [-11.22, 2.05, 35.81], [-0.92, 2.09, 33.15], [-7.93, 0.01, 34.48], [-4.67, 1.99, 33.86], [-11.32, 8.2, 33.82], [-3.44, 0.04, 33.8], [-10.25, 6.18, 33.7], [-4.84, 8.16, 31.65], [-5.95, 6.13, 32.0], [-8.45, 7.94, 31.56], [-12.72, 4.12, 56.72], [-1.86, 2.06, 57.02], [-11.56, 2.05, 56.76], [-3.63, 4.11, 55.11], [-10.26, 2.05, 54.85], [-4.69, 6.18, 54.91], [-11.41, 4.12, 54.8], [-1.34, 6.19, 54.22], [-7.88, 4.12, 54.12], [-5.77, 2.05, 52.9], [-4.51, 4.11, 52.84], [-12.56, 4.12, 52.72], [-11.23, 6.18, 52.74], [-1.39, 6.19, 51.59], [-7.98, 4.12, 51.59], [-4.91, 6.17, 50.65], [-11.5, 4.11, 50.65], [-3.66, 4.1, 50.59], [-10.25, 2.04, 50.59], [-12.7, 4.14, 48.58], [-4.96, 4.11, 48.58], [-2.0, 2.01, 48.58], [-6.11, 2.07, 48.58], [-11.55, 2.05, 48.58], [-8.59, 4.07, 48.58], [-3.66, 4.11, 46.56], [-10.25, 2.04, 46.56], [-4.91, 6.17, 46.5], [-11.5, 4.11, 46.5], [-1.39, 6.19, 45.57], [-7.98, 4.13, 45.57], [-5.87, 2.07, 44.32], [-4.59, 4.12, 44.32], [-12.47, 4.13, 44.32], [-11.18, 6.18, 44.32], [-1.39, 6.19, 43.08], [-7.98, 4.12, 43.08], [-4.91, 6.17, 42.14], [-11.5, 4.11, 42.14], [-3.66, 4.1, 42.08], [-10.25, 2.04, 42.08], [-12.7, 4.14, 40.07], [-4.96, 4.11, 40.07], [-2.0, 2.01, 40.07], [-6.11, 2.07, 40.07], [-11.55, 2.05, 40.07], [-8.59, 4.07, 40.07], [-3.66, 4.11, 38.05], [-10.25, 2.04, 38.05], [-4.91, 6.17, 37.99], [-11.5, 4.11, 37.99], [-1.43, 6.18, 37.23], [-7.98, 4.09, 37.02], [-5.88, 2.02, 35.91], [-4.66, 4.13, 35.9], [-12.5, 4.07, 35.78], [-11.2, 6.18, 35.9], [-1.28, 6.19, 34.63], [-7.92, 4.08, 34.5], [-4.65, 6.18, 33.84], [-11.32, 4.16, 33.82], [-3.42, 4.02, 33.96], [-10.54, 2.06, 33.48], [-4.77, 4.08, 31.94], [-6.09, 1.96, 31.97], [-8.45, 4.38, 31.6]], "relaxed_positions_A": [[-6.59, 6.19, 6.98], [-8.79, 6.18, 7.96], [-6.59, 0.01, 9.29], [-6.59, 4.12, 9.29], [-4.4, 6.19, 10.49], [-4.39, 2.06, 10.39], [-6.59, 2.06, 11.75], [-6.59, 6.19, 11.75], [-4.39, 0.0, 13.02], [-4.39, 4.13, 13.02], [-6.59, 6.19, 14.29], [-6.59, 2.06, 14.29], [-8.79, 2.06, 15.56], [-8.79, 6.19, 15.56], [-6.59, 0.0, 16.82], [-6.59, 4.13, 16.82], [-4.39, 6.19, 18.09], [-4.39, 2.06, 18.09], [-6.59, 2.06, 19.36], [-6.59, 6.19, 19.36], [-4.39, 0.0, 20.63], [-4.39, 4.13, 20.63], [-6.59, 6.19, 21.9], [-6.59, 2.06, 21.9], [-8.79, 2.06, 23.17], [-8.79, 6.19, 23.17], [-6.59, 0.0, 24.44], [-6.59, 4.13, 24.44], [-4.39, 6.28, 25.81], [-4.39, 2.08, 25.64], [-6.59, 2.0, 26.78], [-6.57, 6.21, 27.11], [-8.78, 8.17, 28.35], [-8.79, 4.2, 28.37], [-6.66, 2.11, 29.16], [-8.99, 2.04, 30.56], [-2.2, 6.19, 6.98], [-4.39, 6.18, 7.96], [-2.19, 0.01, 9.29], [-2.2, 4.12, 9.29], [-0.0, 6.19, 10.49], [-0.0, 2.06, 10.39], [-2.19, 2.06, 11.75], [-2.2, 6.19, 11.75], [0.0, 0.0, 13.02], [0.0, 4.13, 13.02], [-2.2, 6.19, 14.29], [-2.2, 2.06, 14.29], [-4.39, 2.06, 15.56], [-4.39, 6.19, 15.56], [-2.2, 0.0, 16.82], [-2.2, 4.13, 16.82], [0.0, 6.19, 18.09], [0.0, 2.06, 18.09], [-2.2, 2.06, 19.36], [-2.2, 6.19, 19.36], [0.0, 0.0, 20.63], [0.0, 4.13, 20.63], [-2.2, 6.19, 21.9], [-2.2, 2.06, 21.9], [-4.39, 2.06, 23.17], [-4.39, 6.19, 23.17], [-2.2, 0.0, 24.44], [-2.2, 4.13, 24.44], [-0.01, 6.18, 25.69], [0.0, 2.04, 25.65], [-2.22, 2.02, 26.81], [-2.19, 6.17, 27.07], [-4.42, 0.04, 28.88], [-4.44, 4.05, 28.17], [-2.02, 1.91, 29.22], [-3.1, 3.01, 30.96], [-10.98, 6.19, 6.98], [-13.18, 6.18, 7.96], [-10.98, 0.01, 9.29], [-10.98, 4.12, 9.29], [-8.79, 6.19, 10.49], [-8.79, 2.06, 10.39], [-10.98, 2.06, 11.75], [-10.99, 6.19, 11.75], [-8.79, 0.0, 13.02], [-8.79, 4.13, 13.02], [-10.98, 6.19, 14.29], [-10.98, 2.06, 14.29], [-13.18, 2.06, 15.56], [-13.18, 6.19, 15.56], [-10.98, 0.0, 16.82], [-10.98, 4.13, 16.82], [-8.79, 6.19, 18.09], [-8.79, 2.06, 18.09], [-10.98, 2.06, 19.36], [-10.98, 6.19, 19.36], [-8.79, 0.0, 20.63], [-8.79, 4.13, 20.63], [-10.98, 6.19, 21.9], [-10.98, 2.06, 21.9], [-13.18, 2.06, 23.17], [-13.18, 6.19, 23.17], [-10.98, 0.0, 24.44], [-10.98, 4.13, 24.44], [-8.77, 6.19, 25.75], [-8.81, 2.06, 25.64], [-10.96, 2.06, 26.91], [-11.0, 6.17, 27.01], [-13.13, -0.06, 28.18], [-0.01, 4.11, 28.17], [-11.14, 2.06, 29.34], [-13.11, 2.06, 30.74], [-12.73, 8.26, 56.8], [-1.88, 6.2, 57.1], [-11.57, 6.19, 56.84], [-3.64, 8.25, 55.19], [-10.27, 6.19, 54.93], [-4.7, 2.06, 54.99], [-11.42, 8.26, 54.88], [-1.35, 2.07, 54.3], [-7.9, 8.26, 54.2], [-5.78, 6.19, 52.98], [-4.53, 8.25, 52.92], [-12.57, 8.26, 52.8], [-11.24, 2.06, 52.82], [-1.4, 2.08, 51.67], [-7.99, 8.26, 51.67], [-4.92, 2.06, 50.73], [-11.51, 8.25, 50.73], [-3.67, 8.24, 50.68], [-10.26, 6.18, 50.68], [-12.71, 0.02, 48.66], [-4.97, 8.25, 48.66], [-2.01, 6.15, 48.66], [-6.12, 6.21, 48.66], [-11.56, 6.19, 48.66], [-8.6, 8.21, 48.66], [-3.67, 8.24, 46.64], [-10.26, 6.18, 46.64], [-4.92, 2.06, 46.58], [-11.51, 8.25, 46.58], [-1.4, 2.08, 45.65], [-7.99, 8.26, 45.65], [-5.89, 6.21, 44.4], [-4.6, 8.26, 44.4], [-12.48, 0.02, 44.4], [-11.19, 2.07, 44.4], [-1.4, 2.08, 43.16], [-7.99, 8.26, 43.16], [-4.92, 2.06, 42.22], [-11.51, 8.25, 42.22], [-3.67, 8.24, 42.16], [-10.26, 6.18, 42.16], [-12.71, 0.02, 40.15], [-4.97, 8.25, 40.15], [-2.01, 6.15, 40.15], [-6.12, 6.21, 40.15], [-11.56, 6.19, 40.15], [-8.6, 8.21, 40.15], [-3.67, 8.24, 38.13], [-10.26, 6.18, 38.13], [-4.92, 2.06, 38.07], [-11.51, 8.25, 38.07], [-1.79, 2.06, 36.34], [-8.0, 0.01, 37.07], [-5.91, 6.2, 35.96], [-4.63, 8.22, 35.95], [-12.47, 0.03, 35.86], [-11.21, 2.06, 35.89], [-1.25, 2.18, 32.89], [-7.94, -0.01, 34.53], [-4.75, 2.02, 33.9], [-11.34, 8.25, 33.86], [-3.51, 0.07, 33.85], [-10.29, 6.19, 33.71], [-4.87, 8.16, 31.67], [-5.98, 6.14, 32.02], [-8.5, 7.96, 31.6], [-12.73, 4.14, 56.8], [-1.88, 2.08, 57.1], [-11.57, 2.07, 56.84], [-3.64, 4.13, 55.19], [-10.27, 2.07, 54.93], [-4.7, 6.19, 54.99], [-11.42, 4.13, 54.88], [-1.35, 6.2, 54.3], [-7.9, 4.14, 54.2], [-5.78, 2.06, 52.98], [-4.53, 4.12, 52.92], [-12.57, 4.13, 52.8], [-11.24, 6.19, 52.82], [-1.4, 6.2, 51.67], [-7.99, 4.14, 51.67], [-4.92, 6.19, 50.73], [-11.51, 4.12, 50.73], [-3.67, 4.12, 50.68], [-10.26, 2.06, 50.68], [-12.71, 4.15, 48.66], [-4.97, 4.12, 48.66], [-2.01, 2.02, 48.66], [-6.12, 2.09, 48.66], [-11.56, 2.06, 48.66], [-8.6, 4.09, 48.66], [-3.67, 4.12, 46.64], [-10.26, 2.06, 46.64], [-4.92, 6.19, 46.58], [-11.51, 4.12, 46.58], [-1.4, 6.2, 45.65], [-7.99, 4.14, 45.65], [-5.89, 2.08, 44.4], [-4.6, 4.13, 44.4], [-12.48, 4.14, 44.4], [-11.19, 6.19, 44.4], [-1.4, 6.2, 43.16], [-7.99, 4.14, 43.16], [-4.92, 6.19, 42.22], [-11.51, 4.12, 42.22], [-3.67, 4.12, 42.16], [-10.26, 2.06, 42.16], [-12.71, 4.15, 40.15], [-4.97, 4.12, 40.15], [-2.01, 2.02, 40.15], [-6.12, 2.09, 40.15], [-11.56, 2.06, 40.15], [-8.6, 4.09, 40.15], [-3.67, 4.12, 38.13], [-10.26, 2.06, 38.13], [-4.92, 6.19, 38.07], [-11.51, 4.12, 38.07], [-1.45, 6.19, 37.16], [-7.99, 4.1, 37.1], [-5.9, 2.04, 35.98], [-4.67, 4.14, 35.99], [-12.48, 4.1, 35.85], [-11.18, 6.19, 35.93], [-1.27, 6.21, 34.63], [-7.94, 4.12, 34.56], [-4.69, 6.2, 33.88], [-11.33, 4.13, 33.86], [-3.5, 4.06, 33.99], [-10.4, 2.07, 33.61], [-4.76, 4.11, 31.9], [-6.1, 2.0, 31.96], [-8.5, 4.35, 31.64]], "largest_force_eV_per_A": 0.067}, "notes_on_the_results": {"warnings": ["The slab of SrAgP carries a field, by which its levels are put 0.13 eV higher at the interface than in its middle. The values are less sure for that.", "La₄O₄Se₃'s bare levels, and so the dipole, are those of its partly filled plane, and may be far from a real surface's. So may the line-up, where the crystals hardly bond.", "The joined cell has rearranged, moving an atom of Ag in SrAgP by 1.6 Å and an atom of Se in La₄O₄Se₃ by 1.8 Å, and another search could end elsewhere.", "The crystals have begun to react or mix, and the values include that. These atoms have lost at least half of their shortest bonds to their own crystal, and are bonded to the other: 1 Ag of SrAgP (from P to O) and 1 Se of La₄O₄Se₃ (from Se to Ag)."]}, "run_times": ["structure search with the learned potential PET-MAD and D3 (240 atoms): 487 s on 16 vCPUs (AMD EPYC).", "r²SCAN+rVV10 potentials and edges of a bulk crystal in our DFT code, 2 runs (6 to 11 atoms): 4 to 9 s each on 16 vCPUs (AMD EPYC).", "HSE06 band edges of a bulk crystal in our DFT code, 2 runs (6 to 11 atoms): 18 to 20 s each on 16 vCPUs (AMD EPYC, Intel Xeon).", "r²SCAN+rVV10 relaxation of a slab in our DFT code, 3 runs (108 to 240 atoms): 80 to 2,086 s each on 16 vCPUs (AMD EPYC, Intel Xeon).", "r²SCAN+rVV10 single point of a slab in our DFT code (240 atoms): 675 s on 60 vCPUs (AMD EPYC).", "r²SCAN+rVV10 single point of a slab in our DFT code, 2 runs (108 to 132 atoms): 124 to 182 s each on 16 vCPUs (AMD EPYC, Intel Xeon)."]}